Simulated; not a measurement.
{"material": "P6₃mc MgTe(10-10) on Pm-3m CsHgF₃(100)", "family": "junctions of semiconductors and insulators", "design": {"substrate": "CsHgF3", "film": "MgTe", "fit": 1}, "method": "One abrupt interface between two stoichiometric slabs in vacuum, at 0 K, with the film strained to the substrate. Indices are on the axes of each space group's standard setting. Each crystal was relaxed beforehand in r²SCAN+rVV10 in VASP. The learned potential PET-MAD ranked its faces and endings, and with D3 chose the arrangement, and but for magnetic metals and some other magnets set the film's thinning and inner displacements and each slab's far face, which DFT holds as they are. r²SCAN+rVV10 in our DFT code (PAW, 480 eV, dipole correction) relaxed up to 6 Å on each side of the interface, and the same atoms of each slab alone, for up to three pairs of endings. The values are those of the pair with the highest work of separation less the cost of its two cuts, which is the potential's less what the bare slabs gain in DFT. Band edges are those of the unstrained bulk crystals in HSE06, plus any spin–orbit shift from r²SCAN in VASP, lined up by the atoms' potentials in each slab's middle, and followed to the interface along any field there.", "check_against_measurements": {"summary": "The valence offsets were compared with published measurements on 103 pairs, whatever face was measured, and the conduction offsets on 40, many of them derived from measured gaps. They were 0.91 and 0.93 eV off (root mean square). Half of the valence offsets were within 0.38 eV, but 19 missed by over 1 eV, and the worst by 3.9 eV. Sorted afterwards, those with a face that is said to be made neutral by a partly filled plane, or with a warning of a field, did no better than predicting no change, and those with a gap of over 6 eV were about 1.2 eV off. The work and the dipole are unchecked. About a fifth of the library was added after this comparison: most of its magnets, ordered alloys and semimetals, every crystal of over 24 atoms, and those with Pr, Nd or a noble gas.", "properties": {"valence offset": {"bar": "missed, with a mean error in a change of 0.92 eV, against a bar of 0.35 and 1.76 for predicting no change", "least_change_taken_as_resolved": "0.95 eV"}, "conduction offset": {"bar": "missed, with a mean error in a change of 0.70 eV, against a bar of 0.35 and 1.42 for predicting no change", "least_change_taken_as_resolved": "0.95 eV"}}}, "warnings": ["Nothing tests how far the two crystals would react in time, or whether this interface could be grown. Other faces, endings or oxygen contents can give very different values."], "caution": "Some of these results are doubtful; see the notes after them.", "substrate": {"formula": "CsHgF3", "space_group": "Pm-3m", "lattice_lengths_A": [4.573, 4.573, 4.573], "face": "(100)", "cells_in_the_ending": 1, "outer_planes_before_relaxing": "HgF₂, CsF at 2.3 Å", "on_the_relaxed_bare_face": "each element's outermost atom lies at a depth of 0.0 Å for Hg, 0.0 Å for F and 2.3 Å for Cs", "hse06_gap_eV": 2.33, "r2scan_rvv10_gap_without_spin_orbit_coupling_eV": 1.19, "spin_orbit_coupling_included": true, "bare_ionisation_energy_eV": 6.98, "bare_electron_affinity_eV": 4.65}, "film": {"formula": "MgTe", "space_group": "P6_3mc", "lattice_lengths_A": [4.554, 4.554, 7.436], "face": "(10-10)", "cells_in_the_ending": 1, "outer_planes_before_relaxing": "MgTe, MgTe at 1.3 Å", "on_the_relaxed_bare_face": "each element's outermost atom lies at a depth of 0.0 Å for Te and 0.9 Å for Mg", "note": "The lattice lengths are the unstrained crystal's, and the bare levels the strained film's.", "hse06_gap_eV": 3.11, "r2scan_rvv10_gap_without_spin_orbit_coupling_eV": 3.15, "spin_orbit_coupling_included": true, "bare_ionisation_energy_eV": 6.3, "bare_electron_affinity_eV": 3.19}, "fit": "3 cells of MgTe(10-10) on 5 of CsHgF₃(100), with [1-210] along [010], in 104.5 Å² and 185 atoms; the film is strained by +2.5% and +0.4% in the plane and −1.2% along its normal", "values": {"valence_offset_eV": 1.58, "conduction_offset_eV": 2.36, "work_of_separation_J_per_m2": 1.78, "shortest_distance_across_A": 1.87, "interface_dipole_eV": 0.89, "alignment": "staggered (type II), with the lower conduction edge in CsHgF₃ and the higher valence edge in MgTe"}, "standard_errors": {}, "definitions": {"valence_offset_eV": "The film's valence edge less the substrate's.", "conduction_offset_eV": "The film's conduction edge less the substrate's.", "work_of_separation_J_per_m2": "The energy to part the interface into two relaxed slabs, with the film still strained.", "shortest_distance_across_A": "The shortest distance between an atom of the substrate and one of the film.", "interface_dipole_eV": "How far joining raises the film's levels against the substrate's, from where a common vacuum level puts them."}, "search": ["the learned potential PET-MAD, with D3's dispersion, relaxed 32 placings of 2 pairs of endings, and has a work of separation of 1.80 J/m² for this one", "CsHgF₃ ends, before relaxing and in one cell of its face, in HgF₂, CsF at 2.3 Å", "MgTe ends, before relaxing and in one cell of its face, in MgTe, MgTe at 1.3 Å"], "other_endings": ["in the same DFT with CsHgF₃ ending in CsF, HgF₂ at 2.3 Å, which ranks 1.18 J/m² behind: valence offset +2.20 eV, conduction offset +2.98 eV, dipole +2.53 eV and work of separation 0.60 J/m², with a bare ionisation energy of 5.97 eV for CsHgF₃ and Mg–F nearest across (its joined cell's furthest atom, of F, moved 2.15 Å; less sure, for a field in a slab, charge in r²SCAN's own bands, a rearranged joined cell and the start of a reaction or of mixing)"], "bonding": "shortest distance across 1.87 Å (Mg–F, the film's atom first); contacts within 1.17 times their covalent radii and 0.7 Å of both atoms' shortest: Mg–F 8.6 per nm² at 1.87–1.94 Å, Te–Hg 4.8 per nm² at 2.62–2.78 Å", "structure": {"cell_A": [[4.573, 0.0, 0.0], [0.0, 22.863, 0.0], [0.0, 0.0, 53.76]], "symbols": "Cs F Hg F F Cs F Hg F F Cs F Hg F F Cs F Hg F F Cs F Hg F F Cs F Hg F F Cs F Hg F F Cs F Hg F F Cs F Hg F F Cs F Hg F F Cs F Hg F F Cs F Hg F F Cs F Hg F F Cs F Hg F F Cs F Hg F F Cs F Hg F F Cs F Hg F F Cs F Hg F F Cs F Hg F F Cs F Hg F F Cs F Hg F F Cs F Hg F F Cs F Hg F F Cs F Hg F F Cs F Hg F F Mg Te Mg Te Mg Te Mg Te Mg Te Mg Te Mg Te Mg Te Mg Te Mg Te Mg Te Mg Te Mg Te Mg Te Mg Te Mg Te Mg Te Mg Te Mg Te Mg Te Mg Te Mg Te Mg Te Mg Te Mg Te Mg Te Mg Te Mg Te Mg Te Mg Te", "substrate_atoms": 125, "positions_from_the_learned_potential_A": [[4.57, 22.86, 7.31], [2.28, 2.29, 7.1], [2.28, 2.29, 9.35], [4.57, 2.27, 9.4], [2.28, 0.0, 9.4], [4.57, 22.86, 11.69], [2.28, 2.28, 11.64], [2.29, 2.29, 13.92], [0.0, 2.29, 13.92], [2.29, 0.0, 13.92], [0.0, 0.0, 16.21], [2.29, 2.29, 16.21], [2.29, 2.29, 18.5], [0.0, 2.29, 18.5], [2.29, 0.0, 18.5], [0.0, 0.0, 20.78], [2.29, 2.29, 20.78], [2.29, 2.29, 23.07], [0.0, 2.29, 23.07], [2.29, 0.0, 23.07], [0.06, 22.86, 24.94], [2.15, 2.64, 25.43], [2.08, 2.0, 27.65], [4.31, 2.86, 27.53], [2.4, 0.09, 26.37], [4.57, 4.57, 7.31], [2.28, 6.86, 7.1], [2.28, 6.86, 9.35], [4.57, 6.85, 9.4], [2.28, 4.57, 9.4], [4.57, 4.57, 11.69], [2.28, 6.86, 11.64], [2.29, 6.86, 13.92], [0.0, 6.86, 13.92], [2.29, 4.57, 13.92], [0.0, 4.57, 16.21], [2.29, 6.86, 16.21], [2.29, 6.86, 18.5], [0.0, 6.86, 18.5], [2.29, 4.57, 18.5], [0.0, 4.57, 20.78], [2.29, 6.86, 20.78], [2.29, 6.86, 23.07], [0.0, 6.86, 23.07], [2.29, 4.57, 23.07], [4.52, 4.54, 25.06], [2.25, 7.02, 25.58], [2.09, 7.02, 27.74], [4.29, 5.95, 27.55], [1.93, 4.35, 28.16], [4.57, 9.14, 7.31], [2.28, 11.43, 7.1], [2.28, 11.43, 9.35], [4.57, 11.42, 9.4], [2.28, 9.15, 9.4], [4.57, 9.14, 11.69], [2.28, 11.43, 11.64], [2.29, 11.43, 13.92], [0.0, 11.43, 13.92], [2.29, 9.15, 13.92], [0.0, 9.15, 16.21], [2.29, 11.43, 16.21], [2.29, 11.43, 18.5], [0.0, 11.43, 18.5], [2.29, 9.15, 18.5], [0.0, 9.15, 20.78], [2.29, 11.43, 20.78], [2.29, 11.43, 23.07], [0.0, 11.43, 23.07], [2.29, 9.15, 23.07], [0.08, 9.05, 25.16], [2.67, 11.13, 25.68], [3.08, 11.1, 27.85], [0.74, 11.97, 27.64], [4.19, 9.1, 28.18], [4.57, 13.72, 7.31], [2.28, 16.01, 7.1], [2.28, 16.01, 9.35], [4.57, 15.99, 9.4], [2.28, 13.72, 9.4], [4.57, 13.71, 11.69], [2.28, 16.0, 11.64], [2.29, 16.0, 13.92], [0.0, 16.0, 13.92], [2.29, 13.72, 13.92], [0.0, 13.72, 16.21], [2.29, 16.0, 16.21], [2.29, 16.0, 18.5], [0.0, 16.0, 18.5], [2.29, 13.72, 18.5], [0.0, 13.72, 20.78], [2.29, 16.0, 20.78], [2.29, 16.0, 23.07], [0.0, 16.0, 23.07], [2.29, 13.72, 23.07], [4.53, 13.72, 25.3], [2.16, 16.01, 25.6], [1.92, 16.13, 27.74], [4.06, 17.23, 27.71], [2.75, 13.6, 27.91], [4.57, 18.29, 7.31], [2.28, 20.58, 7.1], [2.28, 20.58, 9.35], [4.57, 20.56, 9.4], [2.28, 18.29, 9.4], [4.57, 18.29, 11.69], [2.28, 20.57, 11.64], [2.29, 20.58, 13.92], [0.0, 20.58, 13.92], [2.29, 18.29, 13.92], [0.0, 18.29, 16.21], [2.29, 20.58, 16.21], [2.29, 20.58, 18.5], [0.0, 20.58, 18.5], [2.29, 18.29, 18.5], [0.0, 18.29, 20.78], [2.29, 20.58, 20.78], [2.29, 20.58, 23.07], [0.0, 20.58, 23.07], [2.29, 18.29, 23.07], [4.51, 18.38, 25.07], [2.11, 20.34, 25.43], [2.03, 21.13, 27.64], [4.25, 20.33, 27.44], [1.77, 18.76, 28.12], [3.98, 16.87, 45.8], [3.99, 11.78, 46.66], [1.7, 12.53, 45.28], [1.7, 15.44, 45.17], [1.7, 16.38, 42.52], [1.7, 11.58, 42.59], [3.98, 12.53, 41.29], [3.98, 15.35, 41.29], [3.98, 16.35, 38.67], [3.98, 11.54, 38.67], [1.7, 12.53, 37.39], [1.7, 15.35, 37.39], [1.7, 16.35, 34.78], [1.7, 11.54, 34.78], [3.94, 12.43, 33.41], [3.98, 15.26, 33.6], [3.5, 16.72, 31.26], [3.74, 11.64, 30.58], [1.37, 12.98, 29.14], [1.22, 15.51, 30.2], [3.98, 9.25, 45.8], [3.99, 4.16, 46.66], [1.7, 4.91, 45.28], [1.7, 7.82, 45.17], [1.7, 8.76, 42.52], [1.7, 3.96, 42.59], [3.98, 4.91, 41.29], [3.98, 7.73, 41.29], [3.98, 8.72, 38.67], [3.98, 3.92, 38.67], [1.7, 4.91, 37.39], [1.7, 7.73, 37.39], [1.7, 8.72, 34.78], [1.7, 3.92, 34.78], [4.0, 5.06, 33.49], [4.0, 7.87, 33.46], [4.15, 8.81, 30.09], [3.78, 3.76, 31.08], [0.04, 4.41, 28.56], [1.85, 7.28, 30.33], [3.98, 1.63, 45.8], [3.99, 19.4, 46.66], [1.7, 20.15, 45.28], [1.7, 0.2, 45.17], [1.7, 1.14, 42.52], [1.7, 19.2, 42.59], [3.98, 20.15, 41.29], [3.98, 0.11, 41.29], [3.98, 1.1, 38.67], [3.98, 19.17, 38.67], [1.7, 20.15, 37.39], [1.7, 0.11, 37.39], [1.7, 1.1, 34.78], [1.7, 19.17, 34.78], [4.02, 20.12, 33.45], [4.0, 0.04, 33.6], [4.08, 1.08, 31.03], [3.27, 19.36, 30.98], [4.49, 18.84, 28.57], [1.8, 0.15, 29.62]], "relaxed_positions_A": [[4.57, 22.86, 7.31], [2.28, 2.29, 7.1], [2.28, 2.29, 9.35], [4.57, 2.27, 9.4], [2.28, 0.0, 9.4], [4.57, 22.86, 11.69], [2.28, 2.28, 11.64], [2.29, 2.29, 13.92], [0.0, 2.29, 13.92], [2.29, 0.0, 13.92], [0.0, 0.0, 16.21], [2.29, 2.29, 16.21], [2.29, 2.29, 18.5], [0.0, 2.29, 18.5], [2.29, 0.0, 18.5], [0.0, 0.0, 20.78], [2.29, 2.29, 20.78], [2.29, 2.29, 23.07], [0.0, 2.29, 23.07], [2.29, 0.0, 23.07], [0.09, 22.86, 24.99], [2.16, 2.61, 25.37], [2.11, 2.0, 27.67], [4.3, 2.87, 27.48], [2.44, 0.07, 26.42], [4.57, 4.57, 7.31], [2.28, 6.86, 7.1], [2.28, 6.86, 9.35], [4.57, 6.85, 9.4], [2.28, 4.57, 9.4], [4.57, 4.57, 11.69], [2.28, 6.86, 11.64], [2.29, 6.86, 13.92], [0.0, 6.86, 13.92], [2.29, 4.57, 13.92], [0.0, 4.57, 16.21], [2.29, 6.86, 16.21], [2.29, 6.86, 18.5], [0.0, 6.86, 18.5], [2.29, 4.57, 18.5], [0.0, 4.57, 20.78], [2.29, 6.86, 20.78], [2.29, 6.86, 23.07], [0.0, 6.86, 23.07], [2.29, 4.57, 23.07], [4.53, 4.54, 25.04], [2.28, 7.0, 25.5], [2.12, 7.03, 27.69], [4.33, 5.97, 27.5], [1.95, 4.34, 28.09], [4.57, 9.14, 7.31], [2.28, 11.43, 7.1], [2.28, 11.43, 9.35], [4.57, 11.42, 9.4], [2.28, 9.15, 9.4], [4.57, 9.14, 11.69], [2.28, 11.43, 11.64], [2.29, 11.43, 13.92], [0.0, 11.43, 13.92], [2.29, 9.15, 13.92], [0.0, 9.15, 16.21], [2.29, 11.43, 16.21], [2.29, 11.43, 18.5], [0.0, 11.43, 18.5], [2.29, 9.15, 18.5], [0.0, 9.15, 20.78], [2.29, 11.43, 20.78], [2.29, 11.43, 23.07], [0.0, 11.43, 23.07], [2.29, 9.15, 23.07], [0.12, 9.07, 25.2], [2.66, 11.08, 25.71], [3.03, 11.08, 27.87], [0.66, 11.98, 27.54], [4.27, 9.07, 28.14], [4.57, 13.72, 7.31], [2.28, 16.01, 7.1], [2.28, 16.01, 9.35], [4.57, 15.99, 9.4], [2.28, 13.72, 9.4], [4.57, 13.71, 11.69], [2.28, 16.0, 11.64], [2.29, 16.0, 13.92], [0.0, 16.0, 13.92], [2.29, 13.72, 13.92], [0.0, 13.72, 16.21], [2.29, 16.0, 16.21], [2.29, 16.0, 18.5], [0.0, 16.0, 18.5], [2.29, 13.72, 18.5], [0.0, 13.72, 20.78], [2.29, 16.0, 20.78], [2.29, 16.0, 23.07], [0.0, 16.0, 23.07], [2.29, 13.72, 23.07], [4.5, 13.74, 25.3], [2.18, 16.01, 25.55], [1.97, 16.14, 27.72], [4.09, 17.2, 27.65], [2.69, 13.64, 27.83], [4.57, 18.29, 7.31], [2.28, 20.58, 7.1], [2.28, 20.58, 9.35], [4.57, 20.56, 9.4], [2.28, 18.29, 9.4], [4.57, 18.29, 11.69], [2.28, 20.57, 11.64], [2.29, 20.58, 13.92], [0.0, 20.58, 13.92], [2.29, 18.29, 13.92], [0.0, 18.29, 16.21], [2.29, 20.58, 16.21], [2.29, 20.58, 18.5], [0.0, 20.58, 18.5], [2.29, 18.29, 18.5], [0.0, 18.29, 20.78], [2.29, 20.58, 20.78], [2.29, 20.58, 23.07], [0.0, 20.58, 23.07], [2.29, 18.29, 23.07], [4.53, 18.38, 25.06], [2.13, 20.37, 25.36], [2.06, 21.11, 27.71], [4.25, 20.32, 27.4], [1.79, 18.77, 27.97], [3.93, 16.85, 45.82], [3.93, 11.76, 46.67], [1.64, 12.51, 45.29], [1.64, 15.42, 45.18], [1.64, 16.36, 42.53], [1.64, 11.55, 42.61], [3.92, 12.51, 41.3], [3.93, 15.33, 41.3], [3.93, 16.32, 38.69], [3.93, 11.52, 38.69], [1.64, 12.51, 37.41], [1.64, 15.33, 37.41], [1.64, 16.32, 34.79], [1.64, 11.52, 34.79], [3.89, 12.44, 33.48], [3.93, 15.26, 33.57], [3.45, 16.74, 31.25], [3.69, 11.6, 30.51], [1.29, 13.0, 29.01], [1.17, 15.53, 30.16], [3.93, 9.23, 45.82], [3.93, 4.14, 46.67], [1.64, 4.89, 45.29], [1.64, 7.8, 45.18], [1.64, 8.74, 42.53], [1.64, 3.93, 42.61], [3.92, 4.89, 41.3], [3.93, 7.71, 41.3], [3.93, 8.7, 38.69], [3.93, 3.9, 38.69], [1.64, 4.89, 37.41], [1.64, 7.71, 37.41], [1.64, 8.7, 34.79], [1.64, 3.9, 34.79], [3.93, 5.05, 33.57], [3.94, 7.86, 33.43], [4.21, 8.8, 30.03], [3.98, 3.74, 31.09], [0.07, 4.43, 28.51], [1.91, 7.26, 30.28], [3.93, 1.61, 45.82], [3.93, 19.38, 46.67], [1.64, 20.13, 45.29], [1.64, 0.18, 45.18], [1.64, 1.12, 42.53], [1.64, 19.18, 42.61], [3.92, 20.13, 41.3], [3.93, 0.09, 41.3], [3.93, 1.08, 38.69], [3.93, 19.14, 38.69], [1.64, 20.13, 37.41], [1.64, 0.09, 37.41], [1.64, 1.08, 34.79], [1.64, 19.14, 34.79], [3.95, 20.08, 33.46], [3.94, 0.02, 33.6], [3.89, 1.03, 31.05], [3.31, 19.39, 30.9], [4.53, 18.82, 28.51], [1.62, 0.17, 29.59]], "largest_force_eV_per_A": 0.027}, "notes_on_the_results": {"warnings": ["The slab of CsHgF₃ carries a field, by which its levels are put 0.19 eV lower at the interface than in its middle. The values are less sure for that.", "The joined cell has rearranged, moving an atom of F in CsHgF₃ by 2.0 Å and an atom of Mg in MgTe by 2.4 Å, and another search could end elsewhere.", "The crystals have begun to react or mix, and the values include that. These atoms have lost at least half of their shortest bonds to their own crystal, and are bonded to the other: 1 F of CsHgF₃ (from Hg to Mg) and 2 Mg of MgTe (from Te to F)."]}, "run_times": ["structure search with the learned potential PET-MAD and D3 (185 atoms): 632 s on 16 vCPUs (AMD EPYC).", "r²SCAN+rVV10 potentials and edges of a bulk crystal in our DFT code, 2 runs (4 to 5 atoms): 5 to 13 s each on 16 vCPUs (AMD EPYC).", "HSE06 band edges of a bulk crystal in our DFT code, 2 runs (4 to 5 atoms): 5 to 11 s each on 16 vCPUs (AMD EPYC).", "r²SCAN+rVV10 relaxation of a slab in our DFT code, 5 runs (60 to 185 atoms): 92 to 2,741 s each on 16 vCPUs (Intel Xeon).", "r²SCAN+rVV10 single point of a slab in our DFT code, 2 runs (185 atoms): 512 to 710 s each on 60 vCPUs (Intel Xeon).", "r²SCAN+rVV10 single point of a slab in our DFT code, 3 runs (60 to 125 atoms): 88 to 178 s each on 16 vCPUs (Intel Xeon)."]}